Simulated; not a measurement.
{"material": "I4₁md TaP(001) on P-4m2 CdZnTe₂(100) [zincblende (110)]", "family": "metals on semiconductors and insulators", "design": {"substrate": "CdZnTe2", "film": "TaP", "fit": 1}, "method": "One abrupt interface between two stoichiometric slabs in vacuum, at 0 K, with the film strained to the substrate. The bulk runs that line the slabs up are on that build too, but HSE06's edges are from an earlier one, and keep the places that they have there against the middle of r²SCAN+rVV10's gap. Indices are on the axes of each space group's standard setting. Each crystal was relaxed beforehand in r²SCAN+rVV10 in VASP. The learned potential PET-MAD ranked its faces and endings, and with D3 chose the arrangement, and but for magnetic metals and some other magnets set the film's thinning and inner displacements and each slab's far face, which DFT holds as they are. On earlier builds of our DFT code (PAW, 480 eV, dipole correction), r²SCAN+rVV10 first relaxed up to 6 Å on each side of the interface, and the same atoms of each slab alone, for up to three pairs of endings. The reported pair is the one that then had the highest work of separation less the cost of its two cuts, which is the potential's less what the bare slabs gain in DFT. The (001) of TaP is cut with its metal outermost. Wherever its bare slab's outer plane isn't yet wholly of P, the method starts that slab again with its outer bilayer slid and turned over, so that each Ta lies over an atom of P in the next bilayer, and each P over one of Ta. The film is then joined to the substrate again. PET-MAD, with D3, tries 48 placings of the two relaxed slabs as rigid bodies, and r²SCAN+rVV10 relaxes the best. That cell ends 0.33 J/m² above the first, so the first is reported. In the reported joined cell, TaP's outer plane is still wholly of Ta. The other bare slab is the search's own, and may not be its lowest. Band edges are those of the unstrained bulk crystals in HSE06, plus any spin–orbit shift, lined up by the atoms' potentials in each slab's middle, and followed to the interface along any field there. The spin–orbit shifts of CdZnTe₂ are from r²SCAN in VASP.", "check_against_measurements": {"summary": "The barriers were compared with published measurements on 249 pairs, whatever face was measured and with a pair's two barriers related by its measured gap, and were 0.45 eV off for electrons and 0.53 for holes (root mean square), with the largest misses on wide gaps. Their differences between two substrates under one metal beat predicting none, though for electrons only narrowly without the gaps of over 5 eV, but those between two metals on one substrate didn't: they were 0.44 eV off against 0.38, though 70% of those measured at 0.2 eV or more had the right sign. The works were compared with those of 62 pairs, mostly from liquid drops on ceramics or glass and then raised by 28% (the median by which the solid metals' calculated surface energies exceed their liquids' measured surface tensions), and were 0.76 J/m² too high on average, most of all on nitrides, SiC and diamond, and their differences were worse than predicting none (1.04 against 0.54 J/m²). The dipole is unchecked. Where two metals' barriers were calculated to differ by 0.65 eV or more, the measured difference was typically a third of that, so a ranking of metals is the calculation's, and may not hold in real contacts. The 25 electron barriers that were calculated at 0.6 eV or less, with 1.5 eV or more for holes, were 0.5 eV too low on average. About a fifth of the library was added after this comparison: most of its magnets, ordered alloys and semimetals, every crystal of over 24 atoms, and those with Pr, Nd or a noble gas. Eleven electron barriers with those metals, seven of them Cr's, were then 0.77 eV off, or 0.43 without Cr on BN, which was 2.2 eV too low. Three more were stopped unfinished.", "properties": {"electron barrier": {"bar": "missed, with an error in a change of substrate of 0.63 eV, against a bar of 0.40 and 1.31 for predicting no change", "least_change_taken_as_resolved": "0.65 eV"}, "hole barrier": {"bar": "missed, with an error in a change of substrate of 0.80 eV, against a bar of 0.40 and 1.71 for predicting no change", "least_change_taken_as_resolved": "0.8 eV"}}, "failed": {"a barrier's change between two metals on one substrate": "an error of 0.44 eV, against a bar of 0.40 and 0.38 for predicting no change", "work of separation": "an error in a change of 1.04 J/m², against a bar of 0.45 and 0.54 for predicting no change"}}, "known_limit": "Against measurements of liquid metals on crystals with a gap, this method's works of separation did worse than predicting no change. They are those of ideal, clean faces, and can be many times the measured ones, above all on diamond, SiC and nitrides.", "warnings": ["Under this face, CdZnTe₂'s ordered cell has planes with unlike shares of Cd and Zn, where a random alloy's are alike. So its bare levels and the values belong to this ordering and ending, and needn't be the alloy's.", "CdZnTe₂ is a small ordered cell, which stands for a crystal whose mixed atoms are usually disordered. Its gap and band edges may differ from a random one's by a few tenths of an eV.", "Nothing tests how far the two crystals would react in time, or whether this interface could be grown. Other faces, endings or oxygen contents can give very different values."], "caution": "Some of these results are doubtful; see the notes after them.", "substrate": {"formula": "CdZnTe2", "space_group": "P-4m2", "lattice_lengths_A": [4.431, 4.431, 6.381], "face": "(100)", "cells_in_the_ending": 1, "outer_planes_before_relaxing": "CdTe, ZnTe at 2.2 Å", "on_the_relaxed_bare_face": "each element's outermost atom lies at a depth of 0.0 Å for Te, 0.7 Å for Cd and 2.3 Å for Zn", "hse06_gap_eV": 1.53, "r2scan_rvv10_gap_without_spin_orbit_coupling_eV": 1.37, "spin_orbit_coupling_included": true, "bare_ionisation_energy_eV": 5.32, "bare_electron_affinity_eV": 3.79}, "film": {"formula": "TaP", "space_group": "I4_1md", "lattice_lengths_A": [3.318, 3.318, 11.35], "face": "(001)", "cells_in_the_ending": 1, "outer_planes_before_relaxing": "Ta, P at 0.9 Å, Ta at 2.8 Å", "on_the_relaxed_bare_face": "each element's outermost atom lies at a depth of 0.0 Å for P and 0.9 Å for Ta", "note": "The lattice lengths are the unstrained crystal's, and the bare levels the strained film's.", "bare_work_function_eV": 4.45}, "fit": "8 cells of TaP(001) on 3 of CdZnTe₂(100), with [010] along [001], in 84.8 Å² and 140 atoms; the film is strained by +0.2% and −3.8% in the plane and +2.0% along its normal", "values": {"electron_barrier_eV": 0.46, "hole_barrier_eV": 1.07, "work_of_separation_J_per_m2": 0.7, "shortest_distance_across_A": 2.82, "interface_dipole_eV": 0.2}, "standard_errors": {"electron_barrier_eV": 0.09, "hole_barrier_eV": 0.09, "work_of_separation_J_per_m2": 0.01, "shortest_distance_across_A": 0.07, "interface_dipole_eV": 0.14}, "definitions": {"electron_barrier_eV": "The substrate's conduction edge less the Fermi level.", "hole_barrier_eV": "The Fermi level less the substrate's valence edge.", "work_of_separation_J_per_m2": "The energy to part the interface into two relaxed slabs, with the film still strained.", "shortest_distance_across_A": "The shortest distance between an atom of the substrate and one of the film.", "interface_dipole_eV": "How far joining raises the film's levels against the substrate's, from where a common vacuum level puts them.", "standard_errors": "Rough allowances for tied endings, a field in a slab, charge in r²SCAN's bands or a semimetal's gap on the k-mesh. They aren't statistical, and leave out the method's own error."}, "search": ["the learned potential PET-MAD, with D3's dispersion, relaxed 32 placings of 2 pairs of endings, and has a work of separation of 2.23 J/m² for this one, against its own bare slabs", "CdZnTe₂ ends, before relaxing and in one cell of its face, in CdTe, ZnTe at 2.2 Å", "TaP ends, before relaxing and in one cell of its face, in Ta, P at 0.9 Å, Ta at 2.8 Å", "CdZnTe₂'s indices are on its ordered cell's axes, and its (100) is the (110) face of its parent zincblende"], "other_endings": ["ranked 0.01 J/m² behind, before the first pair was started again, was the pair with CdZnTe₂ ending in ZnTe, CdTe at 2.2 Å", "only the first pair of endings was started again, so the others' values aren't given", "another pair of endings tied with the first, in that ranking or in the potential's alone"], "bonding": "shortest distance across 2.82 Å (Ta–Te, the film's atom first); contacts within 1.17 times their covalent radii and 0.7 Å of both atoms' shortest: Ta–Te 9.4 per nm² at 2.82–3.02 Å, Ta–Cd 14.1 per nm² at 2.98–3.14 Å", "structure": {"cell_A": [[0.0, 6.381, 0.0], [-13.292, 0.0, 0.0], [0.0, 0.0, 50.4]], "symbols": "Zn Te Cd Te Zn Te Cd Te Zn Te Cd Te Zn Te Cd Te Zn Te Cd Te Zn Te Cd Te Zn Te Cd Te Zn Te Cd Te Zn Te Cd Te Zn Te Cd Te Zn Te Cd Te Zn Te Cd Te Zn Te Cd Te Zn Te Cd Te Zn Te Cd Te P Ta P Ta P Ta P Ta P Ta P Ta P Ta P Ta P Ta P Ta P Ta P Ta P Ta P Ta P Ta P Ta P Ta P Ta P Ta P Ta P Ta P Ta P Ta P Ta P Ta P Ta P Ta P Ta P Ta P Ta P Ta P Ta P Ta P Ta P Ta P Ta P Ta P Ta P Ta P Ta", "substrate_atoms": 60, "positions_from_the_learned_potential_A": [[-6.65, 2.78, 8.48], [-8.86, 1.64, 7.69], [-8.86, 0.09, 10.04], [-6.65, 4.72, 10.21], [-6.65, 3.19, 12.36], [-8.86, 1.73, 12.36], [-8.86, 0.0, 14.58], [-6.65, 4.65, 14.58], [-6.65, 3.19, 16.79], [-8.86, 1.73, 16.79], [-8.86, 0.0, 19.01], [-6.65, 4.65, 19.01], [-6.65, 3.19, 21.22], [-8.86, 1.73, 21.22], [-8.86, 6.29, 23.33], [-6.59, 4.7, 23.39], [-6.67, 3.14, 25.45], [-8.86, 1.67, 25.5], [-8.82, 1.01, 28.2], [-6.89, 4.25, 27.93], [-2.22, 2.78, 8.48], [-4.43, 1.64, 7.69], [-4.43, 0.09, 10.04], [-2.22, 4.72, 10.21], [-2.22, 3.19, 12.36], [-4.43, 1.73, 12.36], [-4.43, 0.0, 14.58], [-2.22, 4.65, 14.58], [-2.22, 3.19, 16.79], [-4.43, 1.73, 16.79], [-4.43, 0.0, 19.01], [-2.22, 4.65, 19.01], [-2.22, 3.19, 21.22], [-4.43, 1.73, 21.22], [-4.37, 0.03, 23.44], [-2.21, 4.63, 23.52], [-2.21, 3.18, 25.74], [-4.45, 1.72, 25.71], [-5.42, 0.94, 28.23], [-2.19, 4.27, 28.28], [-11.08, 2.78, 8.48], [-0.0, 1.64, 7.69], [-13.29, 0.09, 10.04], [-11.08, 4.72, 10.21], [-11.08, 3.19, 12.36], [0.0, 1.73, 12.36], [0.0, 0.0, 14.58], [-11.08, 4.65, 14.58], [-11.08, 3.19, 16.79], [0.0, 1.73, 16.79], [0.0, 0.0, 19.01], [-11.08, 4.65, 19.01], [-11.08, 3.19, 21.22], [0.0, 1.73, 21.22], [-0.05, 0.04, 23.45], [-11.12, 4.7, 23.39], [-11.05, 3.16, 25.45], [-13.26, 1.73, 25.72], [-12.22, 0.94, 28.23], [-10.67, 4.26, 27.92], [-8.82, 1.07, 42.71], [-10.47, 5.86, 41.74], [-8.82, 5.86, 39.81], [-10.48, 1.08, 38.83], [-10.48, 5.87, 36.92], [-8.82, 1.08, 35.93], [-10.48, 1.08, 34.03], [-8.82, 5.86, 33.06], [-8.83, 1.08, 31.16], [-7.14, 2.66, 30.21], [-5.49, 1.07, 42.71], [-7.15, 5.86, 41.74], [-5.49, 5.86, 39.81], [-7.15, 1.08, 38.83], [-7.16, 5.87, 36.92], [-5.5, 1.08, 35.93], [-7.16, 1.08, 34.03], [-5.49, 5.86, 33.08], [-5.46, 1.09, 31.17], [-3.78, 2.71, 30.28], [-2.17, 1.07, 42.71], [-3.83, 5.86, 41.74], [-2.17, 5.86, 39.81], [-3.83, 1.08, 38.83], [-3.83, 5.87, 36.92], [-2.17, 1.08, 35.93], [-3.86, 1.08, 34.06], [-2.18, 5.9, 33.12], [-2.18, 1.09, 31.14], [-0.59, 2.71, 30.27], [-12.14, 1.07, 42.71], [-0.51, 5.86, 41.74], [-12.14, 5.86, 39.81], [-0.51, 1.08, 38.83], [-0.51, 5.87, 36.92], [-12.14, 1.08, 35.93], [-0.49, 1.08, 34.06], [-12.15, 5.86, 33.07], [-12.2, 1.09, 31.16], [-10.52, 2.66, 30.2], [-8.82, 4.26, 42.71], [-10.47, 2.67, 41.74], [-8.82, 2.67, 39.81], [-10.48, 4.27, 38.83], [-10.48, 2.68, 36.92], [-8.82, 4.27, 35.93], [-10.48, 4.27, 34.04], [-8.82, 2.69, 33.06], [-8.83, 4.27, 31.08], [-7.14, 5.89, 30.22], [-5.49, 4.26, 42.71], [-7.15, 2.67, 41.74], [-5.49, 2.67, 39.81], [-7.15, 4.27, 38.83], [-7.16, 2.68, 36.92], [-5.5, 4.27, 35.93], [-7.16, 4.27, 34.04], [-5.49, 2.68, 33.08], [-5.49, 4.27, 31.14], [-3.78, 5.83, 30.3], [-2.17, 4.26, 42.71], [-3.83, 2.67, 41.74], [-2.17, 2.67, 39.81], [-3.83, 4.27, 38.83], [-3.83, 2.68, 36.92], [-2.17, 4.27, 35.93], [-3.84, 4.27, 34.06], [-2.18, 2.64, 33.12], [-2.19, 4.26, 31.32], [-0.59, 5.83, 30.3], [-12.14, 4.26, 42.71], [-0.51, 2.67, 41.74], [-12.14, 2.67, 39.81], [-0.51, 4.27, 38.83], [-0.51, 2.68, 36.92], [-12.14, 4.27, 35.93], [-0.51, 4.27, 34.06], [-12.15, 2.68, 33.08], [-12.17, 4.27, 31.13], [-10.53, 5.89, 30.21]], "relaxed_positions_A": [[-6.65, 2.78, 8.48], [-8.86, 1.64, 7.69], [-8.86, 0.09, 10.04], [-6.65, 4.72, 10.21], [-6.65, 3.19, 12.36], [-8.86, 1.73, 12.36], [-8.86, 0.0, 14.58], [-6.65, 4.65, 14.58], [-6.65, 3.19, 16.79], [-8.86, 1.73, 16.79], [-8.86, 0.0, 19.01], [-6.65, 4.65, 19.01], [-6.65, 3.19, 21.22], [-8.86, 1.73, 21.22], [-8.85, 6.32, 23.37], [-6.6, 4.71, 23.37], [-6.67, 3.15, 25.46], [-8.85, 1.69, 25.53], [-8.83, 0.94, 28.23], [-6.76, 4.27, 27.97], [-2.22, 2.78, 8.48], [-4.43, 1.64, 7.69], [-4.43, 0.09, 10.04], [-2.22, 4.72, 10.21], [-2.22, 3.19, 12.36], [-4.43, 1.73, 12.36], [-4.43, 0.0, 14.58], [-2.22, 4.65, 14.58], [-2.22, 3.19, 16.79], [-4.43, 1.73, 16.79], [-4.43, 0.0, 19.01], [-2.22, 4.65, 19.01], [-2.22, 3.19, 21.22], [-4.43, 1.73, 21.22], [-4.36, 0.03, 23.46], [-2.21, 4.62, 23.51], [-2.2, 3.18, 25.77], [-4.45, 1.73, 25.69], [-5.38, 0.93, 28.24], [-2.19, 4.22, 28.32], [-11.08, 2.78, 8.48], [-0.0, 1.64, 7.69], [-13.29, 0.09, 10.04], [-11.08, 4.72, 10.21], [-11.08, 3.19, 12.36], [0.0, 1.73, 12.36], [0.0, 0.0, 14.58], [-11.08, 4.65, 14.58], [-11.08, 3.19, 16.79], [0.0, 1.73, 16.79], [0.0, 0.0, 19.01], [-11.08, 4.65, 19.01], [-11.08, 3.19, 21.22], [0.0, 1.73, 21.22], [-0.05, 0.03, 23.46], [-11.11, 4.71, 23.37], [-11.03, 3.15, 25.46], [-13.25, 1.73, 25.7], [-12.29, 0.94, 28.25], [-10.87, 4.27, 27.96], [-8.83, 1.05, 42.79], [-10.49, 5.84, 41.82], [-8.83, 5.84, 39.89], [-10.49, 1.06, 38.91], [-10.49, 5.84, 37.0], [-8.83, 1.06, 36.02], [-10.49, 1.06, 34.12], [-8.83, 5.84, 33.1], [-8.83, 1.07, 31.21], [-7.13, 2.61, 30.23], [-5.51, 1.05, 42.79], [-7.16, 5.84, 41.82], [-5.5, 5.84, 39.89], [-7.17, 1.06, 38.91], [-7.17, 5.84, 37.0], [-5.51, 1.06, 36.02], [-7.18, 1.06, 34.12], [-5.51, 5.84, 33.14], [-5.48, 1.06, 31.24], [-3.81, 2.63, 30.28], [-2.18, 1.05, 42.79], [-3.84, 5.84, 41.82], [-2.18, 5.84, 39.89], [-3.84, 1.06, 38.91], [-3.85, 5.84, 37.0], [-2.19, 1.06, 36.02], [-3.86, 1.06, 34.14], [-2.19, 5.85, 33.17], [-2.19, 1.06, 31.24], [-0.57, 2.63, 30.28], [-12.15, 1.05, 42.79], [-0.52, 5.84, 41.82], [-12.15, 5.84, 39.89], [-0.52, 1.06, 38.91], [-0.52, 5.84, 37.0], [-12.16, 1.06, 36.02], [-0.52, 1.06, 34.14], [-12.16, 5.84, 33.13], [-12.18, 1.05, 31.24], [-10.54, 2.61, 30.23], [-8.83, 4.24, 42.79], [-10.49, 2.65, 41.82], [-8.83, 2.65, 39.89], [-10.49, 4.25, 38.91], [-10.49, 2.65, 37.0], [-8.83, 4.25, 36.02], [-10.49, 4.25, 34.11], [-8.83, 2.66, 33.11], [-8.83, 4.24, 31.12], [-7.15, 5.9, 30.25], [-5.51, 4.24, 42.79], [-7.16, 2.65, 41.82], [-5.5, 2.65, 39.89], [-7.17, 4.25, 38.91], [-7.17, 2.65, 37.0], [-5.51, 4.25, 36.02], [-7.17, 4.25, 34.11], [-5.51, 2.66, 33.14], [-5.49, 4.25, 31.18], [-3.79, 5.85, 30.3], [-2.18, 4.24, 42.79], [-3.84, 2.65, 41.82], [-2.18, 2.65, 39.89], [-3.84, 4.25, 38.91], [-3.85, 2.65, 37.0], [-2.19, 4.25, 36.02], [-3.85, 4.25, 34.14], [-2.19, 2.64, 33.18], [-2.19, 4.23, 31.31], [-0.59, 5.85, 30.3], [-12.15, 4.24, 42.79], [-0.52, 2.65, 41.82], [-12.15, 2.65, 39.89], [-0.52, 4.25, 38.91], [-0.52, 2.65, 37.0], [-12.16, 4.25, 36.02], [-0.52, 4.25, 34.14], [-12.16, 2.66, 33.13], [-12.18, 4.25, 31.17], [-10.52, 5.9, 30.25]], "largest_force_eV_per_A": 0.017}, "notes_on_the_results": {"warnings": ["TaP has few states at its Fermi level, which its faces, strain or doping can therefore move, and it's calculated without spin–orbit coupling.", "The joined cell has rearranged, moving an atom of Cd in CdZnTe₂ by 1.4 Å, and another search could end elsewhere.", "The crystals have begun to react or mix, and the values include that. These atoms have lost at least half of their shortest bonds to their own crystal, and are bonded to the other: 1 Cd of CdZnTe₂ (from Te to Ta) and 1 Te of CdZnTe₂ (from Cd to Ta).", "Alone, the slab of TaP has rearranged, moving an atom of Ta by 2.0 Å. Its bare levels are that slab's, and the work is measured against it.", "The new slab is one more start, and not a search of the face's reconstructions, and the second joined cell is one more placing. A lower joined cell would have a higher work, and could have another line-up and dipole. The comparison with measurements had each search's own bare slabs and joined cell, so it doesn't test a work that is found this way.", "The pairs of endings were ranked before this one was started again, and another could come first if it were too. The standard errors don't allow for that."]}, "run_times": ["structure search with the learned potential PET-MAD and D3 (140 atoms): 146 s on 16 vCPUs (Intel Xeon).", "r²SCAN+rVV10 potentials and edges of a bulk crystal in our DFT code (4 atoms): 5 s on 16 vCPUs (AMD EPYC).", "HSE06 band edges of a bulk crystal in our DFT code (4 atoms): 8 s on 16 vCPUs (AMD EPYC).", "r²SCAN+rVV10 relaxation of a slab in our DFT code, 5 runs (60 to 140 atoms): 50 to 1,352 s each on 16 vCPUs (AMD EPYC).", "r²SCAN+rVV10 single point of a slab in our DFT code, 2 runs (140 atoms): 428 to 591 s each on 60 vCPUs (AMD EPYC, Intel Xeon).", "r²SCAN+rVV10 single point of a slab in our DFT code, 3 runs (60 to 80 atoms): 84 to 319 s each on 16 vCPUs (AMD EPYC, Intel Xeon).", "r²SCAN+rVV10 single point of a slab in our DFT code, 2 runs (140 atoms): 308 to 568 s each on 32 vCPUs (AMD EPYC).", "r²SCAN+rVV10 single point of a slab in our DFT code, 3 runs (60 to 80 atoms): 115 to 454 s each on 16 vCPUs (AMD EPYC, Intel Xeon).", "potentials and band edges of a bulk crystal in our DFT code, in r²SCAN+rVV10 (4 atoms): 3 s on 16 vCPUs (AMD EPYC).", "r²SCAN+rVV10 relaxation of a slab in our DFT code (80 atoms): 132 s on 16 vCPUs (AMD EPYC).", "search of a film's placings with the learned potential PET-MAD and D3 (140 atoms): 88 s on 16 vCPUs (AMD EPYC).", "r²SCAN+rVV10 relaxation of a slab in our DFT code (140 atoms): 803 s on 32 vCPUs (AMD EPYC).", "HSE06 band edges of CdZnTe₂, at listed points and over the zone, in our DFT code (4 atoms): 14 s on 16 vCPUs (Intel Xeon)."]}